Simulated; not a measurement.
{"formula": "Li3CuP3", "space_group": "C2/m", "property": "Bader charges", "method": {"name": "r²SCAN, with Bader's analysis of the density", "program": "our DFT code", "known_error": "In our tests on over 100 crystals, our DFT code's and VASP's mean charges of an element differed by 0.01 e in the median, and by about 0.3 e at most, in perchlorates, where our DFT code's match a calculation with all the electrons."}, "notes": ["Sites are numbered by element in the order of the structure's list, and are given only where an element's atoms differ by 0.05 e or more.", "A Bader charge is not an oxidation state: in a salt it's usually smaller, and in an alloy it also counts how the atoms share the space.", "Our own script averages the atoms' charges, and gives any maximum of the density on a bond between two like atoms of a non-metal or metalloid to those atoms.", "Electrons between the atoms, as in an electride, count as an atom's unless the density has a maximum there."], "structure": {"cell": {"a": 9.493, "b": 3.928, "c": 12.04, "beta": 111.51}, "sites": [["Li", "4i", 0.018, 0, 0.3693], ["Li", "4i", 0.1013, 0, 0.9166], ["Li", "4i", 0.2412, 0, 0.2256], ["Cu", "4i", 0.2557, 0, 0.5923], ["P", "4i", 0.3797, 0, 0.452], ["P", "4i", 0.3927, 0, 0.9226], ["P", "4i", 0.4644, 0, 0.769]], "relaxed_in": "r²SCAN", "starting_structure": "a guess, made by putting other elements into another crystal's structure, and relaxing or resizing it with learned potentials"}, "values": {"mean_charges_e": {"Li": 0.88, "Cu": 0.11, "P": -0.92}, "charges_of_unlike_sites_e": {"P1": -0.81, "P2": -0.85, "P3": -1.11}, "mean_basin_volumes_Å3": {"Li": 3.6, "Cu": 14.4, "P": 26.4}}, "ground_state": {"method": "r²SCAN", "program": "our DFT code", "energy_above_hull_meV_per_atom": 10, "magnetic_order": "none"}, "run_times": {"this_property": ["Our DFT code, r²SCAN single point with Bader charges (14 atoms, 432 k-points): 14 s on 16 vCPUs (Intel Xeon)."]}}